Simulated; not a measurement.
{"formula": "YAl2B28", "space_group": "P1", "property": "band gap", "method": {"name": "HSE06, without phonons or spin–orbit coupling, but for the values that name the coupling", "program": "dft", "known_error": "In our tests on 27 semiconductors to which it gave under 1 eV, HSE06 missed the measured gap by 0.2 eV on average."}, "notes": ["Whether the gap is direct is left open, since the calculated cell is nearly 2 copies of a smaller one, whose bands it folds together.", "The change that spin–orbit coupling makes to the gap is from HSE06 made self-consistent with it."], "caution": "The crystal's structure or ground state is in some doubt; see the notes after the results.", "values": {"band_gap_eV": 0.4, "gap_type": null, "least_direct_gap_eV": null, "band_gap_with_spin_orbit_eV": 0.4}, "structure": {"cell": {"a": 7.227, "b": 7.249, "c": 10.932, "alpha": 103.43, "beta": 100.67, "gamma": 111.29}, "sites": [["Y", "1a", -0.0007, -0.0007, -0.0007], ["Y", "1a", 0.2007, 0.4984, 0.2992], ["Al", "1a", 0.5711, 0.202, 0.6298], ["Al", "1a", 0.5949, 0.4859, 0.8881], ["Al", "1a", 0.6121, 0.7667, 0.1566], ["Al", "1a", 0.9512, 0.4698, 0.5153], ["B", "1a", 0.2022, 0.6071, 0.7824], ["B", "1a", 0.1977, 0.1057, 0.2831], ["B", "1a", 0.2022, 0.2617, 0.4455], ["B", "1a", 0.2039, 0.7635, 0.9433], ["B", "1a", 0.2198, 0.1201, 0.5576], ["B", "1a", 0.221, 0.3717, 0.806], ["B", "1a", 0.2252, 0.6204, 0.0612], ["B", "1a", 0.2236, 0.8741, 0.3079], ["B", "1a", 0.2307, 0.3756, 0.9745], ["B", "1a", 0.2351, 0.8781, 0.4747], ["B", "1a", 0.3532, 0.6162, 0.9376], ["B", "1a", 0.3562, 0.1172, 0.4334], ["B", "1a", 0.3682, 0.2854, 0.7178], ["B", "1a", 0.3751, 0.689, 0.6929], ["B", "1a", 0.3826, 0.5296, 0.5379], ["B", "1a", 0.3749, 0.1906, 0.193], ["B", "1a", 0.3779, 0.0287, 0.0335], ["B", "1a", 0.3763, 0.7958, 0.2231], ["B", "1a", 0.399, 0.2901, 0.0582], ["B", "1a", 0.4045, 0.7935, 0.5598], ["B", "1a", 0.5198, 0.5296, 0.6877], ["B", "1a", 0.5131, 0.0292, 0.1907], ["B", "1a", 0.5603, 0.1982, 0.9757], ["B", "1a", 0.5602, 0.453, 0.2287], ["B", "1a", 0.5622, 0.9493, 0.728], ["B", "1a", 0.5707, 0.7035, 0.4811], ["B", "1a", 0.5683, 0.1862, 0.8172], ["B", "1a", 0.5723, 0.698, 0.3217], ["B", "1a", 0.6196, 0.7907, 0.9684], ["B", "1a", 0.6312, 0.7819, 0.8066], ["B", "1a", 0.6248, 0.2897, 0.4677], ["B", "1a", 0.6308, 0.033, 0.0595], ["B", "1a", 0.6421, 0.5354, 0.5614], ["B", "1a", 0.6282, 0.2814, 0.3093], ["B", "1a", 0.6754, 0.4516, 0.0978], ["B", "1a", 0.6866, 0.9552, 0.5987], ["B", "1a", 0.7911, 0.1907, 0.2289], ["B", "1a", 0.8025, 0.6964, 0.7294], ["B", "1a", 0.8145, 0.4556, 0.2538], ["B", "1a", 0.8222, 0.6888, 0.0691], ["B", "1a", 0.8188, 0.2937, 0.0945], ["B", "1a", 0.8219, 0.192, 0.5659], ["B", "1a", 0.8234, 0.9557, 0.7515], ["B", "1a", 0.829, 0.7963, 0.5951], ["B", "1a", 0.8414, 0.3679, 0.8488], ["B", "1a", 0.8388, 0.8665, 0.3533], ["B", "1a", 0.9608, 0.1072, 0.3129], ["B", "1a", 0.9678, 0.6113, 0.8126], ["B", "1a", 0.9715, 0.1093, 0.4802], ["B", "1a", 0.9734, 0.3659, 0.7272], ["B", "1a", 0.9759, 0.6096, 0.9792], ["B", "1a", 0.9736, 0.865, 0.23], ["B", "1a", 0.9944, 0.2223, 0.8417], ["B", "1a", 0.9923, 0.7235, 0.3434], ["B", "1a", 0.9961, 0.3803, 0.0039], ["B", "1a", 0.9971, 0.878, 0.5039]], "relaxed_in": "r²SCAN", "starting_structure": "a guess, made by putting other elements into another crystal's structure, and relaxing or resizing it with learned potentials"}, "ground_state": {"method": "r²SCAN", "program": "dft", "energy_above_hull_meV_per_atom": 0, "band_gap_eV": 0.16, "magnetic_order": "none"}, "notes_on_the_results": {"notes": ["The remaining notes are on the crystal's structure and ground state.", "The crystal's relaxation moved far from the starting structure."]}, "run_times": {"this_property": ["HSE06 single point with band energies, 3 runs (62 atoms, 36 k-points): from 74 s (bands at 10 k-points) to 80 s (bands at 15 k-points) on 32 vCPUs (AMD EPYC), summing to 3.9 min.", "HSE06 single point with band energies, 3 runs (62 atoms, 8 k-points): from 52 s (bands at 8 k-points) to 83 s (bands at 15 k-points) on 16 vCPUs (AMD EPYC), summing to 3.5 min.", "r²SCAN+SOC single point with band energies (62 atoms, 36 k-points, with a search for the band edges over many further k-points): 68 s on 16 vCPUs (AMD EPYC).", "HSE06+SOC single point with band energies, 4 runs (62 atoms, 8 k-points): from 4.0 min (bands at 3 k-points) to 11 min (bands at 15 k-points) on 32 vCPUs (AMD EPYC), summing to 35 min.", "Together these used 22 vCPU-hours."]}}